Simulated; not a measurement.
{"formula": "RbLiLu2O4", "space_group": "Cmcm", "property": "effective masses", "method": {"name": "r²SCAN without spin–orbit coupling or phonons, as the bare bands' conductivity masses, averaged over each edge's carriers at 300 K", "program": "The DFT code and BoltzTraP2 26.3.1", "known_error": "We have no test on bands as narrow as its holes', whose masses depend strongly on the functional, and whose real carriers often hop as small polarons, while in our tests the electrons' masses of 12 semiconductors were 8% off HSE06's."}, "notes": ["A carrier's mass is the harmonic mean over directions.", "The distance to the next band is the least at one k-point, among the states within 0.1 eV of the edge.", "r²SCAN puts lutetium's filled 4f level too high, so it may form the valence top here or mix into it, where a real crystal's doesn't.", "Values are capped at 50 mₑ. A heavier mass is only rough, and the interpolation's noise can make it far too light.", "Coordinates of k are in the reciprocal axes of the conventional cell.", "The remaining notes are on the crystal's structure and ground state.", "The gap in r²SCAN is typically 20 to 30% too narrow, by our tests."], "caution": "Some of these results are doubtful; see the notes after them.", "structure": {"cell": {"a": 3.377, "b": 11.397, "c": 11.439}, "sites": [["Rb", "4c", 0, 0.0995, 0.25], ["Li", "4c", 0, 0.8179, 0.25], ["Lu", "8f", 0, 0.3652, 0.0587], ["O", "4a", 0, 0, 0], ["O", "4c", 0, 0.3981, 0.25], ["O", "8f", 0, 0.251, 0.5987]], "relaxed_in": "r²SCAN", "starting_structure": "a guess, made by putting other elements into another crystal's structure, and relaxing or resizing it with learned potentials"}, "values": {"electron_mass_mₑ": 0.7, "electron_masses_by_direction_mₑ": {"along a": 0.39, "along b": 1.0, "along c": 1.4}, "electron_density_of_states_mass_mₑ": 0.8, "effective_density_of_conduction_states_at_300_K_per_cm3": 1.8e+19, "conduction_bottom_at": "zone-boundary point k = (0, 1, 0)", "distance_to_the_next_conduction_band_eV": 0.2, "hole_mass_mₑ": 3.4, "hole_masses_by_direction_mₑ": {"along c": 1.8, "along a": 3.1, "along b": "over 50"}, "hole_density_of_states_mass_mₑ": 5.0, "effective_density_of_valence_states_at_300_K_per_cm3": 2.8e+20, "valence_top_at": "Γ", "distance_to_the_next_valence_band_eV": 0.02}, "ground_state": {"method": "r²SCAN", "program": "dft", "energy_above_hull_meV_per_atom": 0, "magnetic_order": "none"}, "notes_on_the_results": {"notes": ["Holes, whose edge lies at Γ: 1.82 mₑ along c, 3.10 along a and 59 along b, with a harmonic mean of 3.38. Their density-of-states mass, with all bands and valleys, is 4.96 mₑ. At the edge's own wavevector, the next band lies 0.08 eV lower. Among the states within 0.1 eV of the edge, that vertical distance falls to about 0.02 eV.", "HSE06 puts the valence top at zone-boundary point k = (0, 1, 0), so the holes' masses may differ from these."]}, "run_times": {"this_property": ["r²SCAN single point with band energies (16 atoms, 48 k-points, bands at 54 k-points): 24 s on 4 vCPUs (Intel Xeon).", "r²SCAN single point with band energies, 5 runs (16 atoms, 48 k-points): from 13 s (bands at 247 k-points) to 35 s (bands at 320 k-points) on 16 vCPUs (Intel Xeon), summing to 1.7 min.", "BoltzTraP2, band interpolation and Boltzmann transport (16 atoms, 8 bands, 738 irreducible k-points): 23 s on 4 vCPUs (Intel Xeon).", "Together these used 30 vCPU-minutes."]}}